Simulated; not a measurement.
{"formula": "Hf2Rh5Ir", "space_group": "Pbam", "property": "plasma frequency and Fermi velocity", "method": {"name": "r²SCAN", "program": "The DFT code and BoltzTraP2 26.3.1", "known_error": "In our tests on 28 metals, its plasma frequencies missed the measured ones by 13% in the median and were mostly too high, most of all in the magnets Fe and FeSn, at 1.7 and 2.6 times the measured."}, "notes": ["BoltzTraP2 interpolated the bands from 14190 irreducible k-points. The sums over the Fermi surface are at 300 K, without spin–orbit coupling. The plasma frequency is Drude's, unscreened. All electrons are taken to have one mean free path λ, which isn't calculated. Correlations that make electrons heavier are left out."], "values": {"plasma_frequency_eV": 5.15, "rms_fermi_velocity_1e5_m_per_s": 4.51, "resistivity_times_mean_free_path_1e-16_ohm_m2": 9.14, "lowest_plasma_frequency_eV": 4.91, "highest_plasma_frequency_eV": 5.5, "resistivity_times_mean_free_path_along_best_axis_1e-16_ohm_m2": 8.19, "resistivity_times_mean_free_path_along_worst_axis_1e-16_ohm_m2": 10.1}, "structure": {"cell": {"a": 5.543, "b": 11.088, "c": 3.922}, "sites": [["Hf", "4g", 0.2484, 0.1256, 0], ["Rh", "2b", 0, 0, 0.5], ["Rh", "4g", 0.2489, 0.3759, 0], ["Rh", "4h", 0.0015, 0.7489, 0.5], ["Ir", "2d", 0, 0.5, 0.5]], "relaxed_in": "r²SCAN", "starting_structure": "a guess, made by putting other elements into another crystal's structure, and relaxing or resizing it with learned potentials"}, "ground_state": {"method": "r²SCAN", "program": "dft", "energy_above_hull_meV_per_atom": 0, "magnetic_order": "none"}, "notes_on_the_results": {"notes": ["The plasma frequency is 5.50 eV along a, 5.04 along c and 4.91 along b, with a root mean square of 5.15. On their own k-mesh, these sums have 0.75 states per eV and atom at the Fermi level.", "The resistivity times λ is 8.19 × 10⁻¹⁶ Ω m² along a, 9.32 along c and 10.1 along b, with a harmonic mean of 9.14."]}, "run_times": {"this_property": ["r²SCAN single point with band energies, 51 runs (16 atoms, 180 k-points): from 19 s (bands at 159 k-points) to 2.0 min (bands at 591 k-points) on 16 vCPUs, summing to 51 min.", "BoltzTraP2, band interpolation and Boltzmann transport, 5 runs (16 atoms): from 5 s (16 bands, 64 irreducible k-points) to 47 s (18 bands, 2,608 irreducible k-points) on 4 vCPUs (AMD EPYC), summing to 76 s.", "BoltzTraP2, band interpolation and Boltzmann transport, 2 runs (16 atoms, 18 bands): 3.6 min (7,092 irreducible k-points) and 13 min (14,190 irreducible k-points) on 32 vCPUs (AMD EPYC).", "Together these used 23 vCPU-hours."]}}